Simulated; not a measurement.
{"formula": "Y4Cu6MnS10", "space_group": "P-1", "property": "band gap", "method": {"name": "HSE06, without phonons or spin–orbit coupling", "program": "dft", "known_error": "In our tests on 44 magnetic insulators of 3d metals, HSE06 missed the measured gap, mostly an edge of absorption, by 0.7 eV on average, and was usually too wide."}, "notes": ["Whether the gap is direct is judged in the zone of the magnetic cell, which is twice as large as the crystal's primitive cell and folds its bands.", "The remaining notes are on the crystal's structure and ground state.", "r²SCAN can choose the wrong magnetic order, or give one to a crystal that really has none."], "values": {"band_gap_eV": 2.41, "gap_type": "indirect", "least_direct_gap_eV": 2.51}, "structure": {"cell": {"a": 6.428, "b": 7.026, "c": 8.669, "alpha": 83.98, "beta": 74.39, "gamma": 89.97}, "sites": [["Y", "2i", 0.2252, 0.4301, 0.6668], ["Y", "2i", 0.4293, 0.0866, 0.257], ["Cu", "2i", 0.0687, 0.842, 0.5497], ["Cu", "2i", 0.1494, 0.3949, 0.0727], ["Cu", "2i", 0.2785, 0.6939, 0.1546], ["Mn", "1a", 0, 0, 0], ["S", "2i", 0.0293, 0.9075, 0.283], ["S", "2i", 0.1773, 0.4055, 0.3344], ["S", "2i", 0.2093, 0.6879, 0.9035], ["S", "2i", 0.3676, 0.198, 0.9174], ["S", "2i", 0.4276, 0.7711, 0.5006]], "relaxed_in": "r²SCAN", "starting_structure": "a guess, made by putting other elements into another crystal's structure, and relaxing or resizing it with learned potentials"}, "ground_state": {"method": "r²SCAN", "program": "dft", "energy_above_hull_meV_per_atom": 24, "band_gap_eV": 1.7, "magnetic_order": "antiferromagnetic"}, "run_times": {"this_property": ["HSE06 single point with band energies (42 atoms, 12 k-points, bands at 10 k-points, spin-polarised): 2.1 min on 32 vCPUs (AMD EPYC)."]}}